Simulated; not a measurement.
{"material": "P6₃/mmc GaSe(0001) on R-3m Bi₂Te₃(0001)", "family": "junctions of semiconductors and insulators", "design": {"substrate": "Bi2Te3", "film": "GaSe P6_3/mmc", "fit": 1}, "method": "One abrupt interface between two stoichiometric slabs in vacuum, at 0 K, with the film strained to the substrate. Indices are on the axes of each space group's standard setting. Each crystal was relaxed beforehand in r²SCAN+rVV10 in VASP. The learned potential PET-MAD ranked its faces and endings, and with D3 chose the arrangement, and but for magnetic metals and some other magnets set the film's thinning and inner displacements and each slab's far face, which DFT holds as they are. r²SCAN+rVV10 in our DFT code (PAW, 480 eV, dipole correction) relaxed up to 6 Å on each side of the interface, and the same atoms of each slab alone, for up to three pairs of endings. The values are those of the pair with the highest work of separation less the cost of its two cuts, which is the potential's less what the bare slabs gain in DFT. Band edges are those of the unstrained bulk crystals in HSE06, plus any spin–orbit shift, lined up by the atoms' potentials in each slab's middle, and followed to the interface along any field there. The spin–orbit shifts of Bi₂Te₃ are HSE06's own, on that build. They're how far the whole zone's edges move, against the mean potential, when the coupling is turned on. The spin–orbit shifts of GaSe are from r²SCAN in VASP.", "check_against_measurements": {"summary": "The valence offsets were compared with published measurements on 103 pairs, whatever face was measured, and the conduction offsets on 40, many of them derived from measured gaps. They were 0.91 and 0.93 eV off (root mean square). Half of the valence offsets were within 0.38 eV, but 19 missed by over 1 eV, and the worst by 3.9 eV. Sorted afterwards, those with a face that is said to be made neutral by a partly filled plane, or with a warning of a field, did no better than predicting no change, and those with a gap of over 6 eV were about 1.2 eV off. The work and the dipole are unchecked. About a fifth of the library was added after this comparison: most of its magnets, ordered alloys and semimetals, every crystal of over 24 atoms, and those with Pr, Nd or a noble gas.", "properties": {"valence offset": {"bar": "missed, with a mean error in a change of 0.92 eV, against a bar of 0.35 and 1.76 for predicting no change", "least_change_taken_as_resolved": "0.95 eV"}, "conduction offset": {"bar": "missed, with a mean error in a change of 0.70 eV, against a bar of 0.35 and 1.42 for predicting no change", "least_change_taken_as_resolved": "0.95 eV"}}}, "known_limit": "Our DFT code often warns that a k-mesh, which is shifted off Γ, lacks the crystal's symmetry. For 107 bulk crystals with that warning, the HSE06 gaps were within 0.1 eV of VASP's. Its effect on the slabs is untested.", "warnings": ["Nothing tests how far the two crystals would react in time, or whether this interface could be grown. Other faces, endings or oxygen contents can give very different values."], "caution": "Some of these results are doubtful; see the notes after them.", "substrate": {"formula": "Bi2Te3", "space_group": "R-3m", "lattice_lengths_A": [4.393, 4.393, 31.582], "face": "(0001)", "cells_in_the_ending": 1, "outer_planes_before_relaxing": "Te, Bi at 1.7 Å", "on_the_relaxed_bare_face": "each element's outermost atom lies at a depth of 0.0 Å for Te and 1.7 Å for Bi", "hse06_gap_eV": 0.08, "r2scan_rvv10_gap_without_spin_orbit_coupling_eV": 0.72, "spin_orbit_coupling_included": true, "bare_ionisation_energy_eV": 5.3, "bare_electron_affinity_eV": 5.21}, "film": {"formula": "GaSe", "space_group": "P6_3/mmc", "lattice_lengths_A": [3.757, 3.757, 16.024], "face": "(0001)", "cells_in_the_ending": 1, "outer_planes_before_relaxing": "Se, Ga at 1.2 Å", "on_the_relaxed_bare_face": "each element's outermost atom lies at a depth of 0.0 Å for Se and 1.1 Å for Ga", "note": "The lattice lengths are the unstrained crystal's, and the bare levels the strained film's.", "hse06_gap_eV": 1.79, "r2scan_rvv10_gap_without_spin_orbit_coupling_eV": 1.41, "spin_orbit_coupling_included": true, "bare_ionisation_energy_eV": 5.46, "bare_electron_affinity_eV": 3.67}, "fit": "4 cells of GaSe(0001) on 3 of Bi₂Te₃(0001), with [2-1-10] along [10-10], in 50.1 Å² and 93 atoms; the film is strained by +1.2% and +1.2% in the plane and −0.5% along its normal", "values": {"valence_offset_eV": -0.2, "conduction_offset_eV": 1.51, "work_of_separation_J_per_m2": 0.21, "shortest_distance_across_A": 3.73, "interface_dipole_eV": -0.03, "alignment": "straddling (type I), with the lower conduction edge in Bi₂Te₃ and the higher valence edge in Bi₂Te₃"}, "standard_errors": {}, "definitions": {"valence_offset_eV": "The film's valence edge less the substrate's.", "conduction_offset_eV": "The film's conduction edge less the substrate's.", "work_of_separation_J_per_m2": "The energy to part the interface into two relaxed slabs, with the film still strained.", "shortest_distance_across_A": "The shortest distance between an atom of the substrate and one of the film.", "interface_dipole_eV": "How far joining raises the film's levels against the substrate's, from where a common vacuum level puts them."}, "search": ["the learned potential PET-MAD, with D3's dispersion, relaxed 32 placings, and has a work of separation of 0.22 J/m² for this one", "Bi₂Te₃ ends, before relaxing and in one cell of its face, in Te, Bi at 1.7 Å", "GaSe ends, before relaxing and in one cell of its face, in Se, Ga at 1.2 Å"], "other_endings": [], "bonding": "shortest distance across 3.73 Å (Se–Te, the film's atom first); contacts within 1.17 times their covalent radii and 0.7 Å of both atoms' shortest: none", "structure": {"cell_A": [[0.0, 7.609, 0.0], [-6.59, -3.805, 0.0], [0.0, 0.0, 67.2]], "symbols": "Te Bi Te Bi Te Te Bi Te Bi Te Te Bi Te Bi Te Te Bi Te Bi Te Te Bi Te Bi Te Te Bi Te Bi Te Te Bi Te Bi Te Te Bi Te Bi Te Te Bi Te Bi Te Se Ga Ga Se Se Ga Ga Se Se Ga Ga Se Se Ga Ga Se Se Ga Ga Se Se Ga Ga Se Se Ga Ga Se Se Ga Ga Se Se Ga Ga Se Se Ga Ga Se Se Ga Ga Se Se Ga Ga Se", "substrate_atoms": 45, "positions_from_the_learned_potential_A": [[-4.39, 0.0, 7.22], [-2.19, 1.27, 8.92], [-4.39, 2.54, 10.99], [-4.39, 0.0, 13.02], [-2.2, 1.27, 14.74], [-4.39, 2.54, 17.75], [-2.2, 3.8, 19.47], [-2.2, 1.27, 21.51], [-4.39, 2.54, 23.55], [-2.2, 3.8, 25.27], [-2.2, 1.27, 28.28], [-4.39, 2.54, 30.0], [-4.4, 0.01, 32.04], [-2.2, 1.26, 34.1], [-4.39, 2.57, 35.79], [-6.58, -3.8, 7.22], [-4.39, -2.53, 8.92], [-6.59, -1.26, 10.99], [-6.59, -3.8, 13.02], [-4.39, -2.54, 14.74], [-6.59, -1.27, 17.75], [-4.39, -0.0, 19.47], [-4.39, -2.54, 21.51], [-6.59, -1.27, 23.55], [-4.39, -0.0, 25.27], [-4.39, -2.54, 28.28], [-0.0, 2.54, 30.0], [-0.02, -0.01, 32.04], [-4.4, -2.54, 34.06], [-6.57, -1.29, 35.8], [-2.19, 3.81, 7.22], [-6.58, 1.27, 8.92], [-2.19, -1.26, 10.99], [-2.2, 3.8, 13.02], [-0.0, 5.07, 14.74], [-2.2, -1.27, 17.75], [-0.0, -0.0, 19.47], [-0.0, 5.07, 21.51], [-2.2, -1.27, 23.55], [-0.0, -0.0, 25.27], [-6.59, 1.27, 28.28], [-2.2, -1.27, 30.0], [-2.19, 3.8, 32.04], [-0.01, 5.07, 34.1], [-2.23, 6.32, 35.8], [-1.18, 3.34, 59.98], [-0.08, 1.44, 58.84], [-0.08, 1.44, 56.4], [-1.18, 3.34, 55.26], [-0.08, 1.44, 52.0], [-1.18, 3.34, 50.86], [-1.18, 3.34, 48.43], [-0.08, 1.44, 47.29], [-1.18, 3.34, 44.03], [-0.08, 1.44, 42.89], [-0.07, 1.45, 40.45], [-1.2, 3.35, 39.31], [-1.18, -0.46, 59.98], [-0.08, 5.24, 58.84], [-0.08, 5.24, 56.4], [-1.18, -0.46, 55.26], [-0.08, 5.24, 52.0], [-1.18, -0.46, 50.86], [-1.18, -0.46, 48.43], [-0.08, 5.25, 47.29], [-1.18, -0.47, 44.03], [-0.08, 5.24, 42.9], [-0.09, 5.24, 40.46], [-1.16, -0.45, 39.32], [-4.48, 1.44, 59.98], [-3.38, -0.47, 58.84], [-3.37, -0.47, 56.4], [-4.47, 1.44, 55.26], [-3.38, -0.46, 52.0], [-4.48, 1.44, 50.86], [-4.48, 1.44, 48.43], [-3.38, -0.46, 47.29], [-4.47, 1.44, 44.03], [-3.37, -0.47, 42.89], [-3.37, -0.49, 40.45], [-4.48, 1.41, 39.33], [-4.48, -2.37, 59.98], [-3.38, 3.34, 58.84], [-3.37, 3.34, 56.4], [-4.47, -2.37, 55.26], [-3.38, 3.34, 52.0], [-4.48, -2.37, 50.86], [-4.48, -2.36, 48.43], [-3.38, 3.34, 47.29], [-4.47, -2.37, 44.03], [-3.38, 3.34, 42.89], [-3.39, 3.34, 40.45], [-4.47, -2.37, 39.29]], "relaxed_positions_A": [[-4.39, 0.0, 7.22], [-2.19, 1.27, 8.92], [-4.39, 2.54, 10.99], [-4.39, 0.0, 13.02], [-2.2, 1.27, 14.74], [-4.39, 2.54, 17.75], [-2.2, 3.8, 19.47], [-2.2, 1.27, 21.51], [-4.39, 2.54, 23.55], [-2.2, 3.8, 25.27], [-2.2, 1.27, 28.28], [-4.39, 2.54, 30.0], [-4.4, 0.01, 32.04], [-2.2, 1.26, 34.1], [-4.39, 2.57, 35.79], [-6.58, -3.8, 7.22], [-4.39, -2.53, 8.92], [-6.59, -1.26, 10.99], [-6.59, -3.8, 13.02], [-4.39, -2.54, 14.74], [-6.59, -1.27, 17.75], [-4.39, 0.0, 19.47], [-4.39, -2.54, 21.51], [-6.59, -1.27, 23.55], [-4.39, 0.0, 25.27], [-4.39, -2.54, 28.28], [0.0, 2.54, 30.0], [-0.02, -0.01, 32.04], [-4.4, -2.54, 34.06], [-6.57, -1.29, 35.8], [-2.19, 3.81, 7.22], [-6.58, 1.27, 8.92], [-2.19, -1.26, 10.99], [-2.2, 3.8, 13.02], [0.0, 5.07, 14.74], [-2.2, -1.27, 17.75], [0.0, 0.0, 19.47], [0.0, 5.07, 21.51], [-2.2, -1.27, 23.55], [0.0, 0.0, 25.27], [-6.59, 1.27, 28.28], [-2.2, -1.27, 30.0], [-2.19, 3.8, 32.04], [-0.01, 5.07, 34.1], [-2.23, 6.32, 35.8], [-1.18, 3.34, 59.98], [-0.08, 1.44, 58.84], [-0.08, 1.44, 56.4], [-1.18, 3.34, 55.26], [-0.08, 1.44, 52.0], [-1.18, 3.34, 50.86], [-1.18, 3.34, 48.43], [-0.08, 1.44, 47.29], [-1.18, 3.34, 44.03], [-0.08, 1.44, 42.89], [-0.07, 1.45, 40.45], [-1.2, 3.35, 39.31], [-1.18, -0.46, 59.98], [-0.08, 5.24, 58.84], [-0.08, 5.24, 56.4], [-1.18, -0.46, 55.26], [-0.08, 5.24, 52.0], [-1.18, -0.46, 50.86], [-1.18, -0.46, 48.43], [-0.08, 5.25, 47.29], [-1.18, -0.47, 44.03], [-0.08, 5.24, 42.9], [-0.09, 5.24, 40.46], [-1.16, -0.45, 39.32], [-4.48, 1.44, 59.98], [-3.38, -0.47, 58.84], [-3.37, -0.47, 56.4], [-4.47, 1.44, 55.26], [-3.38, -0.46, 52.0], [-4.48, 1.44, 50.86], [-4.48, 1.44, 48.43], [-3.38, -0.46, 47.29], [-4.47, 1.44, 44.03], [-3.37, -0.47, 42.89], [-3.37, -0.49, 40.45], [-4.48, 1.41, 39.33], [-4.48, -2.37, 59.98], [-3.38, 3.34, 58.84], [-3.37, 3.34, 56.4], [-4.47, -2.37, 55.26], [-3.38, 3.34, 52.0], [-4.48, -2.37, 50.86], [-4.48, -2.36, 48.43], [-3.38, 3.34, 47.29], [-4.47, -2.37, 44.03], [-3.38, 3.34, 42.89], [-3.39, 3.34, 40.45], [-4.47, -2.37, 39.29]], "largest_force_eV_per_A": 0.062}, "notes_on_the_results": {"warnings": ["Spin–orbit coupling may close or invert Bi₂Te₃'s gap, so its edges may be out by a few tenths of an eV.", "The comparison with measurements had no search of the whole zone, and took every spin–orbit shift from r²SCAN, so it doesn't test how the edges of Bi₂Te₃ are found here."]}, "run_times": ["structure search with the learned potential PET-MAD and D3 (93 atoms): 125 s on 16 vCPUs (AMD EPYC).", "r²SCAN+rVV10 potentials and edges of a bulk crystal in our DFT code, 2 runs (5 to 8 atoms): 7 s each on 16 vCPUs (AMD EPYC, Intel Xeon).", "HSE06 band edges of a bulk crystal in our DFT code, 2 runs (5 to 8 atoms): 7 to 10 s each on 16 vCPUs (AMD EPYC).", "r²SCAN+rVV10 relaxation of a slab in our DFT code, 3 runs (45 to 93 atoms): 37 to 208 s each on 16 vCPUs (AMD EPYC, Intel Xeon).", "r²SCAN+rVV10 single point of a slab in our DFT code, 3 runs (45 to 93 atoms): 23 to 447 s each on 16 vCPUs (AMD EPYC, Intel Xeon).", "HSE06 band edges of Bi₂Te₃, at listed points and over the zone, in our DFT code (5 atoms): 14 s on 16 vCPUs (AMD EPYC).", "HSE06 band edges of Bi₂Te₃ over the zone, without and with spin–orbit coupling, each started from r²SCAN, in our DFT code (5 atoms): 174 s on 16 vCPUs (Intel Xeon).", "HSE06 band edges of GaSe, at listed points and over the zone, in our DFT code (8 atoms): 13 s on 16 vCPUs (AMD EPYC)."]}